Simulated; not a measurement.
{"material": "I-42d CuAlS₂(110) on I-43d Bi₄Ge₃O₁₂(110)", "family": "junctions of semiconductors and insulators", "design": {"substrate": "Bi4Ge3O12", "film": "CuAlS2", "fit": 1}, "method": "One abrupt interface between two stoichiometric slabs in vacuum, at 0 K, with the film strained to the substrate. Indices are on the axes of each space group's standard setting. Each crystal was relaxed beforehand in r²SCAN+rVV10 in VASP. The learned potential PET-MAD ranked its faces and endings, and with D3 chose the arrangement, and but for magnetic metals and some other magnets set the film's thinning and inner displacements and each slab's far face, which DFT holds as they are. r²SCAN+rVV10 in our DFT code (PAW, 480 eV, dipole correction) relaxed up to 6 Å on each side of the interface, and the same atoms of each slab alone, for up to three pairs of endings. The values are those of the pair with the highest work of separation less the cost of its two cuts, which is the potential's less what the bare slabs gain in DFT. Band edges are those of the unstrained bulk crystals in HSE06, plus any spin–orbit shift, lined up by the atoms' potentials in each slab's middle, and followed to the interface along any field there. The spin–orbit shifts of Bi₄Ge₃O₁₂ are HSE06's own, on that build. They're how far the whole zone's edges move, against the mean potential, when the coupling is turned on. The spin–orbit shifts of CuAlS₂ are from r²SCAN in VASP.", "check_against_measurements": {"summary": "The valence offsets were compared with published measurements on 103 pairs, whatever face was measured, and the conduction offsets on 40, many of them derived from measured gaps. They were 0.91 and 0.93 eV off (root mean square). Half of the valence offsets were within 0.38 eV, but 19 missed by over 1 eV, and the worst by 3.9 eV. Sorted afterwards, those with a face that is said to be made neutral by a partly filled plane, or with a warning of a field, did no better than predicting no change, and those with a gap of over 6 eV were about 1.2 eV off. The work and the dipole are unchecked. About a fifth of the library was added after this comparison: most of its magnets, ordered alloys and semimetals, every crystal of over 24 atoms, and those with Pr, Nd or a noble gas.", "properties": {"valence offset": {"bar": "missed, with a mean error in a change of 0.92 eV, against a bar of 0.35 and 1.76 for predicting no change", "least_change_taken_as_resolved": "0.95 eV"}, "conduction offset": {"bar": "missed, with a mean error in a change of 0.70 eV, against a bar of 0.35 and 1.42 for predicting no change", "least_change_taken_as_resolved": "0.95 eV"}}}, "known_limit": "Our DFT code often warns that a k-mesh, which is shifted off Γ, lacks the crystal's symmetry. For 107 bulk crystals with that warning, the HSE06 gaps were within 0.1 eV of VASP's. Its effect on the slabs is untested.", "warnings": ["Only those faces of Bi₄Ge₃O₁₂ that have small cells were tried, so it may have one of lower energy.", "Nothing tests how far the two crystals would react in time, or whether this interface could be grown. Other faces, endings or oxygen contents can give very different values."], "caution": "Some of these results are doubtful; see the notes after them.", "substrate": {"formula": "Bi4Ge3O12", "space_group": "I-43d", "lattice_lengths_A": [10.468, 10.468, 10.468], "face": "(110)", "cells_in_the_ending": 1, "outer_planes_before_relaxing": "O, Bi at 0.6 Å, O at 1.0 Å, GeO₂ at 1.7 Å (the cut goes through a plane of GeO₂, and leaves it partly filled, with O)", "on_the_relaxed_bare_face": "each element's outermost atom lies at a depth of 0.0 Å for O, 0.5 Å for Bi and 1.1 Å for Ge", "hse06_gap_eV": 4.44, "r2scan_rvv10_gap_without_spin_orbit_coupling_eV": 4.15, "spin_orbit_coupling_included": true, "bare_ionisation_energy_eV": 7.37, "bare_electron_affinity_eV": 2.93}, "film": {"formula": "CuAlS2", "space_group": "I-42d", "lattice_lengths_A": [5.277, 5.277, 10.446], "face": "(110)", "cells_in_the_ending": 1, "outer_planes_before_relaxing": "CuAlS₂, CuAlS₂ at 1.9 Å", "on_the_relaxed_bare_face": "each element's outermost atom lies at a depth of 0.0 Å for S, 0.9 Å for Cu and 0.9 Å for Al", "note": "The lattice lengths are the unstrained crystal's, and the bare levels the strained film's.", "hse06_gap_eV": 3.14, "r2scan_rvv10_gap_without_spin_orbit_coupling_eV": 2.24, "spin_orbit_coupling_included": true, "bare_ionisation_energy_eV": 6.42, "bare_electron_affinity_eV": 3.28}, "fit": "4 cells of CuAlS₂(110) on 2 of Bi₄Ge₃O₁₂(110), with [001] along [001], in 155.0 Å² and 350 atoms; the film is strained by +0.2% and −0.8% in the plane and +0.2% along its normal", "values": {"valence_offset_eV": 2.26, "conduction_offset_eV": 0.95, "work_of_separation_J_per_m2": 0.95, "shortest_distance_across_A": 1.75, "interface_dipole_eV": 1.31, "alignment": "staggered (type II), with the lower conduction edge in Bi₄Ge₃O₁₂ and the higher valence edge in CuAlS₂"}, "standard_errors": {}, "definitions": {"valence_offset_eV": "The film's valence edge less the substrate's.", "conduction_offset_eV": "The film's conduction edge less the substrate's.", "work_of_separation_J_per_m2": "The energy to part the interface into two relaxed slabs, with the film still strained.", "shortest_distance_across_A": "The shortest distance between an atom of the substrate and one of the film.", "interface_dipole_eV": "How far joining raises the film's levels against the substrate's, from where a common vacuum level puts them."}, "search": ["the learned potential PET-MAD, with D3's dispersion, relaxed 64 placings of 2 pairs of endings, and has a work of separation of 1.02 J/m² for this one", "Bi₄Ge₃O₁₂ ends, before relaxing and in one cell of its face, in O, Bi at 0.6 Å, O at 1.0 Å, GeO₂ at 1.7 Å (the cut goes through a plane of GeO₂, and leaves it partly filled, with O)", "CuAlS₂ ends, before relaxing and in one cell of its face, in CuAlS₂, CuAlS₂ at 1.9 Å"], "other_endings": ["in the same DFT with Bi₄Ge₃O₁₂ ending in Bi, O₂ at 0.5 Å, GeO₂ at 1.1 Å, BiO at 1.3 Å (the cut goes through a plane of Bi₂, and leaves it partly filled, with Bi), which ranks 0.06 J/m² behind: valence offset +1.23 eV, conduction offset −0.07 eV, dipole +0.37 eV and work of separation 0.99 J/m², with a bare ionisation energy of 7.28 eV for Bi₄Ge₃O₁₂ and Al–O nearest across (its joined cell's furthest atom, of Al, moved 1.13 Å; less sure, for a rearranged bare slab)"], "bonding": "shortest distance across 1.75 Å (Al–O, the film's atom first); contacts within 1.17 times their covalent radii and 0.7 Å of both atoms' shortest: Al–O 3.2 per nm² at 1.75–1.79 Å, S–Bi 1.3 per nm² at 2.64–2.81 Å, Cu–Bi 1.3 per nm² at 3.16–3.23 Å", "structure": {"cell_A": [[6.044, 8.547, 0.0], [-12.087, 8.547, 0.0], [0.0, 0.0, 50.4]], "symbols": "O Bi O Ge O O Bi O O Ge O O Bi O O Ge O O Bi Bi O O Ge O O Bi O O Ge O O Bi O O Ge O O Bi Bi O O Ge O O Bi O O Ge O O Bi O O Ge O O Bi Bi O O Ge O O Bi O O Ge O O Bi O O Ge O O Bi Bi O O Ge O O Bi O O Ge O O Bi O O Ge O Bi O O Bi O Ge O O Bi O O Ge O O Bi O O Ge O O Bi Bi O O Ge O O Bi O O Ge O O Bi O O Ge O O Bi Bi O O Ge O O Bi O O Ge O O Bi O O Ge O O Bi Bi O O Ge O O Bi O O Ge O O Bi O O Ge O O Bi Bi O O Ge O O Bi O O Ge O O Bi O O Ge O Bi O S Cu Al S S Cu Al S S Cu Al S S Cu Al S S Cu Al S S Cu Al S S Cu Al S S Cu Al S S Cu Al S S Cu Al S S Cu Al S S Cu Al S S Cu Al S S Cu Al S S Cu Al S S Cu Al S S Cu Al S S Cu Al S S Cu Al S S Cu Al S S Cu Al S S Cu Al S S Cu Al S S Cu Al S S Cu Al S S Cu Al S S Cu Al S S Cu Al S S Cu Al S S Cu Al S S Cu Al S S Cu Al S S Cu Al S S Cu Al S S Cu Al S S Cu Al S S Cu Al S S Cu Al S S Cu Al S S Cu Al S", "substrate_atoms": 190, "positions_from_the_learned_potential_A": [[-0.52, 5.05, 6.59], [-5.96, 10.02, 7.13], [-7.76, 11.28, 7.1], [-0.66, 3.75, 7.7], [-0.04, 2.12, 7.48], [-5.29, 11.74, 8.27], [0.48, 6.66, 8.02], [-7.41, 9.15, 8.52], [4.33, 8.47, 8.41], [-8.3, 10.72, 8.65], [0.11, 4.72, 9.03], [-9.97, 10.77, 9.07], [0.38, 0.94, 9.19], [-7.07, 14.34, 9.13], [2.29, 6.31, 9.19], [3.89, 7.07, 9.4], [-0.6, 7.51, 9.68], [-7.66, 11.44, 10.13], [-6.09, 12.92, 10.36], [1.68, 4.27, 10.51], [0.12, 2.57, 10.77], [3.91, 7.71, 11.05], [-0.72, 6.91, 11.35], [-5.42, 15.04, 11.58], [0.23, 5.47, 11.67], [-7.01, 9.28, 11.64], [-5.46, 10.78, 11.84], [-7.51, 13.35, 12.04], [-0.76, 2.14, 12.25], [-0.09, 8.08, 12.49], [-0.09, 0.56, 12.65], [-7.05, 15.67, 12.86], [2.07, 4.04, 12.89], [-8.11, 10.55, 13.06], [-8.31, 12.29, 13.18], [2.93, 8.45, 13.46], [-0.56, 3.11, 13.7], [0.51, 4.98, 14.1], [-10.07, 9.25, 14.1], [-2.07, 7.38, 14.5], [-7.65, 12.73, 14.74], [2.27, 8.01, 15.03], [2.46, 6.27, 15.14], [0.56, 8.31, 15.31], [-5.54, 11.4, 15.34], [-1.61, 4.83, 15.55], [1.42, 3.81, 15.71], [-2.27, 6.41, 15.95], [-5.95, 9.01, 16.19], [-7.0, 15.06, 16.35], [3.53, 4.99, 16.56], [-10.48, 9.71, 16.6], [-3.97, 10.82, 16.76], [0.76, 2.67, 16.88], [-6.6, 11.99, 17.16], [-1.42, 6.92, 17.4], [-9.07, 8.55, 17.8], [-4.54, 8.55, 17.8], [3.12, 6.92, 18.21], [0.95, 3.44, 18.44], [-6.8, 11.22, 18.73], [-8.51, 10.82, 18.85], [-5.95, 9.71, 19.01], [-1.0, 4.99, 19.05], [0.56, 6.51, 19.26], [-10.48, 9.01, 19.41], [2.26, 6.43, 19.66], [-6.1, 12.29, 19.93], [2.87, 4.89, 20.2], [2.01, 2.86, 20.23], [5.14, 8.43, 20.33], [-2.15, 6.27, 20.42], [-2.28, 8.01, 20.56], [-0.12, 4.1, 20.81], [2.34, 7.53, 21.12], [-5.56, 9.31, 21.41], [-6.96, 13.36, 21.65], [-7.79, 11.4, 22.08], [-1.59, 8.41, 22.13], [-0.71, 3.89, 22.45], [-0.55, 2.12, 22.65], [-5.35, 12.77, 22.84], [0.81, 7.43, 22.75], [-7.63, 8.85, 23.0], [4.57, 8.06, 23.04], [-8.08, 10.45, 23.54], [0.41, 4.9, 23.38], [-9.81, 10.83, 23.8], [-11.49, 9.29, 23.84], [-8.03, 13.74, 23.89], [2.22, 6.9, 24.27], [4.03, 6.93, 24.3], [-7.3, 10.68, 25.06], [2.14, 4.46, 24.69], [-6.83, 15.92, 25.47], [-3.54, 13.6, 6.59], [3.1, 10.02, 7.13], [1.3, 11.28, 7.1], [-3.68, 12.3, 7.7], [-3.06, 10.66, 7.48], [-2.26, 3.19, 8.27], [-8.58, 6.66, 8.02], [1.66, 9.15, 8.52], [-4.73, 8.47, 8.41], [0.77, 10.72, 8.65], [-2.91, 13.27, 9.03], [-0.9, 10.77, 9.07], [-2.64, 9.49, 9.19], [-4.04, 5.79, 9.13], [-6.78, 6.31, 9.19], [-5.17, 7.07, 9.4], [-9.67, 7.51, 9.68], [1.4, 11.44, 10.13], [-3.07, 4.37, 10.36], [-1.34, 12.82, 10.51], [-2.9, 11.11, 10.77], [-5.15, 7.71, 11.05], [-3.75, 15.46, 11.35], [-2.4, 6.49, 11.58], [-2.79, 14.02, 11.67], [2.05, 9.28, 11.64], [-2.44, 2.24, 11.84], [-4.49, 4.81, 12.04], [-3.78, 10.68, 12.25], [-9.16, 8.08, 12.49], [-3.12, 9.11, 12.65], [-4.03, 7.13, 12.86], [-0.95, 12.58, 12.89], [0.95, 10.55, 13.06], [0.76, 12.29, 13.18], [-6.14, 8.45, 13.46], [-3.58, 11.65, 13.7], [-2.52, 13.52, 14.1], [-1.0, 9.25, 14.1], [-5.09, 15.93, 14.5], [-4.63, 4.18, 14.74], [-6.8, 8.01, 15.03], [-6.6, 6.27, 15.14], [-8.51, 8.31, 15.31], [-2.52, 2.85, 15.34], [-4.63, 13.38, 15.55], [-1.61, 12.35, 15.71], [-5.29, 14.96, 15.95], [3.12, 9.01, 16.19], [-3.97, 6.51, 16.35], [-5.54, 4.99, 16.56], [-1.42, 9.71, 16.6], [-0.95, 2.28, 16.76], [-2.27, 11.22, 16.88], [-3.58, 3.44, 17.16], [-4.44, 15.47, 17.4], [-0.01, 8.55, 17.8], [4.52, 8.55, 17.8], [-5.95, 6.92, 18.21], [-2.07, 11.99, 18.44], [2.27, 11.22, 18.73], [0.56, 10.82, 18.85], [3.12, 9.71, 19.01], [-4.03, 13.54, 19.05], [-8.51, 6.51, 19.26], [-1.42, 9.01, 19.41], [-6.8, 6.36, 19.6], [-3.13, 3.77, 19.95], [-6.11, 4.82, 20.04], [-1.0, 11.41, 20.25], [-3.96, 8.39, 20.24], [-5.15, 14.82, 20.41], [-11.3, 8.0, 20.58], [-3.07, 12.78, 20.95], [-6.69, 7.35, 21.05], [3.67, 9.39, 21.51], [-3.96, 4.98, 21.55], [0.85, 11.72, 21.98], [-10.58, 8.41, 22.13], [-3.74, 12.29, 22.52], [-3.7, 10.51, 22.58], [-2.38, 4.17, 22.74], [-8.28, 6.89, 22.57], [1.48, 9.4, 23.31], [-4.58, 7.97, 22.82], [0.6, 10.9, 23.5], [-2.73, 13.05, 23.72], [-1.1, 10.63, 23.93], [-2.8, 9.02, 23.84], [-4.01, 6.2, 24.55], [-6.73, 6.31, 23.84], [-5.37, 7.29, 24.31], [0.89, 12.02, 24.82], [-1.63, 12.27, 25.4], [-5.3, 8.77, 25.23], [-3.12, 13.46, 43.81], [-8.27, 9.54, 42.89], [-5.02, 7.36, 42.88], [-6.09, 9.22, 43.43], [-6.25, 12.4, 41.61], [-2.62, 14.34, 41.78], [-5.43, 10.31, 41.6], [-3.17, 10.21, 41.52], [-6.17, 9.23, 39.73], [-5.43, 7.06, 39.76], [-8.43, 9.18, 39.73], [-3.13, 13.45, 39.7], [-3.12, 10.27, 37.88], [-5.41, 10.25, 37.86], [-8.43, 6.0, 37.85], [-6.18, 12.41, 37.82], [-3.16, 13.48, 36.01], [-8.43, 9.19, 35.98], [-5.41, 7.07, 35.98], [-6.14, 9.2, 35.96], [-6.14, 12.41, 34.14], [-8.43, 5.98, 34.12], [-5.41, 10.27, 34.11], [-3.16, 10.28, 34.08], [-6.18, 9.21, 32.27], [-5.41, 7.05, 32.24], [-8.43, 9.2, 32.24], [-3.12, 13.48, 32.22], [-3.2, 10.25, 30.42], [-5.52, 10.15, 30.2], [-8.38, 6.01, 30.39], [-6.15, 12.35, 30.4], [-3.1, 13.44, 28.59], [-8.57, 8.83, 28.07], [-5.42, 7.19, 28.46], [-6.29, 9.25, 28.25], [-5.97, 12.54, 26.62], [-8.05, 12.6, 27.31], [-5.91, 10.2, 26.07], [-3.31, 10.49, 26.47], [-3.12, 7.05, 43.81], [-2.22, 11.68, 42.89], [1.02, 9.49, 42.88], [-0.04, 11.36, 43.43], [-6.25, 5.99, 41.61], [-2.62, 7.93, 41.78], [-5.43, 3.9, 41.6], [-3.17, 3.8, 41.52], [-0.13, 11.36, 39.73], [0.61, 9.19, 39.76], [-2.38, 11.32, 39.73], [-3.13, 7.04, 39.7], [-3.12, 3.86, 37.88], [-5.41, 3.84, 37.86], [-2.39, 8.14, 37.85], [-6.18, 6.0, 37.82], [-3.16, 7.07, 36.01], [-2.39, 11.32, 35.98], [0.63, 9.2, 35.98], [-0.1, 11.34, 35.96], [-6.14, 6.0, 34.14], [-2.39, 8.12, 34.12], [-5.41, 3.86, 34.11], [-3.16, 3.87, 34.08], [-0.14, 11.34, 32.27], [0.63, 9.19, 32.24], [-2.39, 11.34, 32.24], [-3.12, 7.06, 32.22], [-3.2, 3.88, 30.41], [0.52, 12.37, 30.28], [-2.4, 8.15, 30.37], [-6.13, 6.06, 30.34], [-3.15, 7.11, 28.52], [-2.35, 11.17, 28.5], [0.54, 9.41, 28.49], [-0.11, 11.46, 28.32], [-6.04, 5.98, 26.72], [-8.29, 6.32, 27.04], [-4.29, 4.8, 25.56], [-2.34, 4.22, 26.3], [2.93, 9.19, 43.81], [-2.22, 5.27, 42.89], [1.02, 3.08, 42.88], [-0.04, 4.95, 43.43], [-0.21, 8.13, 41.61], [3.43, 10.07, 41.78], [0.61, 6.04, 41.6], [2.87, 5.93, 41.52], [-0.13, 4.95, 39.73], [0.61, 2.78, 39.76], [-2.38, 4.91, 39.73], [2.91, 9.18, 39.7], [2.92, 6.0, 37.88], [0.63, 5.98, 37.86], [-2.39, 1.73, 37.85], [-0.14, 8.14, 37.82], [2.89, 9.21, 36.01], [-2.39, 4.91, 35.98], [0.63, 2.79, 35.98], [-0.1, 4.93, 35.96], [-0.1, 8.13, 34.14], [-2.39, 1.71, 34.12], [0.63, 6.0, 34.11], [2.89, 6.0, 34.08], [-0.14, 4.93, 32.27], [0.63, 2.78, 32.24], [-2.39, 4.93, 32.24], [2.92, 9.2, 32.22], [2.91, 5.91, 30.49], [0.65, 6.07, 30.34], [-2.4, 1.77, 30.38], [-0.13, 8.19, 30.34], [2.84, 9.28, 28.55], [-2.53, 4.82, 28.44], [0.67, 2.67, 28.54], [-0.18, 4.77, 28.69], [-0.07, 8.11, 26.71], [-2.21, 8.71, 27.22], [0.9, 6.35, 27.63], [2.92, 5.96, 26.95], [-9.16, 11.32, 43.81], [3.82, 7.4, 42.89], [-5.02, 13.77, 42.88], [-6.09, 15.63, 43.43], [-0.21, 1.72, 41.61], [-8.66, 12.2, 41.78], [-11.47, 8.17, 41.6], [-9.21, 8.07, 41.52], [-6.17, 15.64, 39.73], [-5.43, 13.47, 39.76], [3.66, 7.04, 39.73], [-9.18, 11.32, 39.7], [-9.16, 8.13, 37.88], [-11.45, 8.12, 37.86], [-8.43, 12.41, 37.85], [-0.14, 1.73, 37.82], [-9.2, 11.34, 36.01], [3.66, 7.05, 35.98], [-5.41, 13.48, 35.98], [-6.14, 15.61, 35.96], [-0.1, 1.72, 34.14], [-8.43, 12.39, 34.12], [-11.46, 8.14, 34.11], [-9.2, 8.14, 34.08], [-6.18, 15.62, 32.27], [-5.41, 13.46, 32.24], [3.65, 7.07, 32.24], [-9.16, 11.34, 32.22], [-9.11, 8.14, 30.35], [-11.37, 8.13, 30.44], [-8.39, 12.32, 30.34], [-0.14, 1.7, 30.41], [-9.17, 11.13, 28.55], [3.64, 7.17, 28.74], [-5.36, 13.4, 28.53], [-6.17, 15.52, 28.69], [-0.13, 1.62, 26.74], [-2.32, 2.25, 27.22], [-5.72, 16.44, 26.72], [-9.57, 7.92, 26.17]], "relaxed_positions_A": [[-0.52, 5.05, 6.59], [-5.96, 10.02, 7.13], [-7.76, 11.28, 7.1], [-0.66, 3.75, 7.7], [-0.04, 2.12, 7.48], [-5.29, 11.74, 8.27], [0.48, 6.66, 8.02], [-7.41, 9.15, 8.52], [4.33, 8.47, 8.41], [-8.3, 10.72, 8.65], [0.11, 4.72, 9.03], [-9.97, 10.77, 9.07], [0.38, 0.94, 9.19], [-7.07, 14.34, 9.13], [2.29, 6.31, 9.19], [3.89, 7.07, 9.4], [-0.6, 7.51, 9.68], [-7.66, 11.44, 10.13], [-6.09, 12.92, 10.36], [1.68, 4.27, 10.51], [0.12, 2.57, 10.77], [3.91, 7.71, 11.05], [-0.72, 6.91, 11.35], [-5.42, 15.04, 11.58], [0.23, 5.47, 11.67], [-7.01, 9.28, 11.64], [-5.46, 10.78, 11.84], [-7.51, 13.35, 12.04], [-0.76, 2.14, 12.25], [-0.09, 8.08, 12.49], [-0.09, 0.56, 12.65], [-7.05, 15.67, 12.86], [2.07, 4.04, 12.89], [-8.11, 10.55, 13.06], [-8.31, 12.29, 13.18], [2.93, 8.45, 13.46], [-0.56, 3.11, 13.7], [0.51, 4.98, 14.1], [-10.07, 9.25, 14.1], [-2.07, 7.38, 14.5], [-7.65, 12.73, 14.74], [2.27, 8.01, 15.03], [2.46, 6.27, 15.14], [0.56, 8.31, 15.31], [-5.54, 11.4, 15.34], [-1.61, 4.83, 15.55], [1.42, 3.81, 15.71], [-2.27, 6.41, 15.95], [-5.95, 9.01, 16.19], [-7.0, 15.06, 16.35], [3.53, 4.99, 16.56], [-10.48, 9.71, 16.6], [-3.97, 10.82, 16.76], [0.76, 2.67, 16.88], [-6.6, 11.99, 17.16], [-1.42, 6.92, 17.4], [-9.07, 8.55, 17.8], [-4.54, 8.55, 17.8], [3.12, 6.92, 18.21], [0.95, 3.44, 18.44], [-6.8, 11.22, 18.73], [-8.51, 10.82, 18.85], [-5.95, 9.71, 19.01], [-1.0, 4.99, 19.05], [0.56, 6.51, 19.26], [-10.48, 9.01, 19.41], [2.26, 6.43, 19.67], [-6.12, 12.32, 19.9], [2.88, 4.88, 20.17], [2.02, 2.86, 20.25], [5.13, 8.41, 20.34], [-2.13, 6.26, 20.42], [-2.28, 8.01, 20.56], [-0.13, 4.09, 20.79], [2.34, 7.52, 21.11], [-5.54, 9.29, 21.45], [-6.96, 13.37, 21.67], [-7.82, 11.42, 22.03], [-1.59, 8.43, 22.11], [-0.72, 3.88, 22.43], [-0.52, 2.11, 22.61], [-5.36, 12.72, 22.82], [0.8, 7.42, 22.73], [-7.64, 8.89, 22.95], [4.52, 8.04, 23.07], [-8.09, 10.48, 23.51], [0.39, 4.9, 23.35], [-9.83, 10.85, 23.74], [-11.47, 9.29, 23.86], [-8.05, 13.72, 23.88], [2.2, 6.86, 24.23], [4.02, 6.9, 24.36], [-7.32, 10.72, 25.03], [2.1, 4.46, 24.69], [-6.71, 15.89, 25.39], [-3.54, 13.6, 6.59], [3.1, 10.02, 7.13], [1.3, 11.28, 7.1], [-3.68, 12.3, 7.7], [-3.06, 10.66, 7.48], [-2.26, 3.19, 8.27], [-8.58, 6.66, 8.02], [1.66, 9.15, 8.52], [-4.73, 8.47, 8.41], [0.77, 10.72, 8.65], [-2.91, 13.27, 9.03], [-0.9, 10.77, 9.07], [-2.64, 9.49, 9.19], [-4.04, 5.79, 9.13], [-6.78, 6.31, 9.19], [-5.17, 7.07, 9.4], [-9.67, 7.51, 9.68], [1.4, 11.44, 10.13], [-3.07, 4.37, 10.36], [-1.34, 12.82, 10.51], [-2.9, 11.11, 10.77], [-5.15, 7.71, 11.05], [-3.75, 15.46, 11.35], [-2.4, 6.49, 11.58], [-2.79, 14.02, 11.67], [2.05, 9.28, 11.64], [-2.44, 2.24, 11.84], [-4.49, 4.81, 12.04], [-3.78, 10.68, 12.25], [-9.16, 8.08, 12.49], [-3.12, 9.11, 12.65], [-4.03, 7.13, 12.86], [-0.95, 12.58, 12.89], [0.95, 10.55, 13.06], [0.76, 12.29, 13.18], [-6.14, 8.45, 13.46], [-3.58, 11.65, 13.7], [-2.52, 13.52, 14.1], [-1.0, 9.25, 14.1], [-5.09, 15.93, 14.5], [-4.63, 4.18, 14.74], [-6.8, 8.01, 15.03], [-6.6, 6.27, 15.14], [-8.51, 8.31, 15.31], [-2.52, 2.85, 15.34], [-4.63, 13.38, 15.55], [-1.61, 12.35, 15.71], [-5.29, 14.96, 15.95], [3.12, 9.01, 16.19], [-3.97, 6.51, 16.35], [-5.54, 4.99, 16.56], [-1.42, 9.71, 16.6], [-0.95, 2.28, 16.76], [-2.27, 11.22, 16.88], [-3.58, 3.44, 17.16], [-4.44, 15.47, 17.4], [-0.01, 8.55, 17.8], [4.52, 8.55, 17.8], [-5.95, 6.92, 18.21], [-2.07, 11.99, 18.44], [2.27, 11.22, 18.73], [0.56, 10.82, 18.85], [3.12, 9.71, 19.01], [-4.03, 13.54, 19.05], [-8.51, 6.51, 19.26], [-1.42, 9.01, 19.41], [-6.8, 6.36, 19.61], [-3.16, 3.81, 19.91], [-6.12, 4.82, 20.02], [-1.0, 11.41, 20.26], [-3.97, 8.37, 20.22], [-5.14, 14.82, 20.39], [-11.3, 7.99, 20.58], [-3.08, 12.78, 20.93], [-6.7, 7.37, 21.05], [3.69, 9.37, 21.58], [-3.97, 4.98, 21.55], [0.86, 11.7, 21.93], [-10.58, 8.4, 22.12], [-3.73, 12.27, 22.5], [-3.65, 10.5, 22.54], [-2.41, 4.1, 22.69], [-8.28, 6.91, 22.61], [1.51, 9.39, 23.26], [-4.57, 7.95, 22.8], [0.64, 10.9, 23.47], [-2.7, 13.04, 23.69], [-1.05, 10.62, 23.91], [-2.79, 9.02, 23.86], [-3.96, 6.2, 24.49], [-6.7, 6.31, 23.79], [-5.35, 7.28, 24.34], [0.93, 12.05, 24.75], [-1.6, 12.25, 25.39], [-5.28, 8.84, 25.13], [-3.06, 13.46, 43.77], [-8.2, 9.54, 42.85], [-4.96, 7.36, 42.85], [-6.03, 9.22, 43.4], [-6.19, 12.4, 41.58], [-2.55, 14.34, 41.75], [-5.37, 10.31, 41.56], [-3.11, 10.2, 41.49], [-6.11, 9.22, 39.7], [-5.37, 7.06, 39.72], [-8.36, 9.18, 39.69], [-3.07, 13.45, 39.67], [-3.06, 10.27, 37.84], [-5.35, 10.25, 37.83], [-8.37, 6.0, 37.81], [-6.12, 12.41, 37.79], [-3.1, 13.48, 35.98], [-8.37, 9.18, 35.94], [-5.35, 7.06, 35.95], [-6.08, 9.2, 35.92], [-6.08, 12.41, 34.1], [-8.37, 5.98, 34.09], [-5.35, 10.27, 34.07], [-3.1, 10.27, 34.05], [-6.12, 9.21, 32.24], [-5.35, 7.05, 32.2], [-8.37, 9.2, 32.21], [-3.06, 13.47, 32.18], [-3.13, 10.25, 30.37], [-5.46, 10.16, 30.19], [-8.32, 6.01, 30.36], [-6.09, 12.36, 30.35], [-3.02, 13.45, 28.55], [-8.52, 8.85, 28.01], [-5.36, 7.21, 28.44], [-6.23, 9.26, 28.2], [-5.9, 12.55, 26.54], [-8.01, 12.61, 27.21], [-5.92, 10.23, 26.03], [-3.25, 10.48, 26.44], [-3.06, 7.05, 43.77], [-2.16, 11.68, 42.85], [1.08, 9.49, 42.85], [0.02, 11.36, 43.4], [-6.19, 5.99, 41.58], [-2.55, 7.93, 41.75], [-5.37, 3.9, 41.56], [-3.11, 3.79, 41.49], [-0.07, 11.36, 39.7], [0.67, 9.19, 39.72], [-2.32, 11.32, 39.69], [-3.07, 7.04, 39.67], [-3.06, 3.86, 37.84], [-5.35, 3.84, 37.83], [-2.33, 8.13, 37.81], [-6.12, 6.0, 37.79], [-3.1, 7.07, 35.98], [-2.33, 11.32, 35.94], [0.69, 9.2, 35.95], [-0.04, 11.34, 35.92], [-6.08, 6.0, 34.1], [-2.33, 8.12, 34.09], [-5.35, 3.86, 34.07], [-3.1, 3.86, 34.05], [-0.08, 11.34, 32.24], [0.69, 9.18, 32.2], [-2.33, 11.34, 32.21], [-3.06, 7.06, 32.18], [-3.12, 3.88, 30.36], [0.6, 12.37, 30.25], [-2.33, 8.14, 30.35], [-6.07, 6.06, 30.28], [-3.09, 7.11, 28.49], [-2.28, 11.19, 28.47], [0.6, 9.45, 28.44], [-0.03, 11.5, 28.23], [-5.98, 6.06, 26.63], [-8.26, 6.34, 27.01], [-4.22, 4.8, 25.51], [-2.3, 4.18, 26.25], [2.99, 9.18, 43.77], [-2.16, 5.26, 42.85], [1.08, 3.08, 42.85], [0.02, 4.95, 43.4], [-0.15, 8.13, 41.58], [3.49, 10.06, 41.75], [0.67, 6.03, 41.56], [2.93, 5.93, 41.49], [-0.07, 4.95, 39.7], [0.67, 2.78, 39.72], [-2.32, 4.91, 39.69], [2.97, 9.18, 39.67], [2.98, 6.0, 37.84], [0.69, 5.98, 37.83], [-2.33, 1.72, 37.81], [-0.08, 8.14, 37.79], [2.95, 9.21, 35.98], [-2.33, 4.91, 35.94], [0.69, 2.79, 35.95], [-0.04, 4.93, 35.92], [-0.04, 8.13, 34.1], [-2.33, 1.71, 34.09], [0.69, 6.0, 34.07], [2.95, 6.0, 34.05], [-0.08, 4.93, 32.24], [0.69, 2.77, 32.2], [-2.33, 4.93, 32.21], [2.98, 9.2, 32.18], [2.96, 5.9, 30.44], [0.68, 6.05, 30.32], [-2.35, 1.76, 30.35], [-0.06, 8.2, 30.28], [2.89, 9.26, 28.51], [-2.43, 4.83, 28.41], [0.73, 2.68, 28.5], [-0.08, 4.8, 28.59], [0.0, 8.15, 26.64], [-2.14, 8.71, 27.2], [1.01, 6.43, 27.62], [3.03, 6.02, 26.84], [-9.1, 11.32, 43.77], [3.88, 7.4, 42.85], [-4.96, 13.77, 42.85], [-6.03, 15.63, 43.4], [-0.15, 1.72, 41.58], [-8.6, 12.2, 41.75], [-11.41, 8.17, 41.56], [-9.15, 8.07, 41.49], [-6.11, 15.63, 39.7], [-5.37, 13.47, 39.72], [3.72, 7.04, 39.69], [-9.12, 11.31, 39.67], [-9.1, 8.13, 37.84], [-11.39, 8.12, 37.83], [-8.37, 12.41, 37.81], [-0.08, 1.73, 37.79], [-9.14, 11.34, 35.98], [3.72, 7.05, 35.94], [-5.35, 13.47, 35.95], [-6.08, 15.61, 35.92], [-0.04, 1.72, 34.1], [-8.37, 12.39, 34.09], [-11.4, 8.13, 34.07], [-9.14, 8.14, 34.05], [-6.12, 15.62, 32.24], [-5.35, 13.46, 32.2], [3.71, 7.06, 32.21], [-9.1, 11.34, 32.18], [-9.05, 8.14, 30.3], [-11.31, 8.14, 30.42], [-8.33, 12.31, 30.31], [-0.09, 1.7, 30.36], [-9.11, 11.16, 28.49], [3.71, 7.14, 28.69], [-5.29, 13.37, 28.49], [-6.09, 15.5, 28.66], [-0.06, 1.6, 26.7], [-2.27, 2.21, 27.17], [-5.65, 16.41, 26.69], [-9.5, 7.93, 26.09]], "largest_force_eV_per_A": 0.05}, "notes_on_the_results": {"warnings": ["Bi₄Ge₃O₁₂'s bare levels, and so the dipole, are those of its partly filled plane, and may be far from a real surface's. So may the line-up, where the crystals hardly bond.", "The joined cell has rearranged, moving an atom of O in Bi₄Ge₃O₁₂ by 1.5 Å and an atom of Al in CuAlS₂ by 1.8 Å, and another search could end elsewhere.", "Alone, the slab of Bi₄Ge₃O₁₂ has rearranged, moving an atom of O by 1.7 Å. Its bare levels are that slab's, and the work is measured against it.", "The comparison with measurements had no search of the whole zone, and took every spin–orbit shift from r²SCAN, so it doesn't test how the edges of Bi₄Ge₃O₁₂ are found here."]}, "run_times": ["structure search with the learned potential PET-MAD and D3 (350 atoms): 1,207 s on 16 vCPUs (Intel Xeon).", "r²SCAN+rVV10 potentials and edges of a bulk crystal in our DFT code, 2 runs (8 to 38 atoms): 6 to 28 s each on 16 vCPUs (AMD EPYC).", "HSE06 band edges of a bulk crystal in our DFT code (38 atoms): 45 s on 60 vCPUs (AMD EPYC).", "HSE06 band edges of a bulk crystal in our DFT code (8 atoms): 15 s on 16 vCPUs (AMD EPYC).", "r²SCAN+rVV10 relaxation of a slab in our DFT code, 2 runs (350 atoms): 1,131 to 1,599 s each on 60 vCPUs (Intel Xeon).", "r²SCAN+rVV10 single point of a slab in our DFT code, 2 runs (350 atoms): 369 to 411 s each on 60 vCPUs (Intel Xeon).", "r²SCAN+rVV10 relaxation of a slab in our DFT code, 3 runs (160 to 190 atoms): 175 to 569 s each on 16 vCPUs (Intel Xeon).", "r²SCAN+rVV10 single point of a slab in our DFT code, 3 runs (160 to 190 atoms): 99 to 170 s each on 16 vCPUs (Intel Xeon).", "HSE06 band edges of Bi₄Ge₃O₁₂, at listed points and over the zone, in our DFT code (38 atoms): 43 s on 16 vCPUs (AMD EPYC).", "HSE06 band edges of Bi₄Ge₃O₁₂ over the zone, without and with spin–orbit coupling, each started from r²SCAN, in our DFT code (38 atoms): 4,048 s on 16 vCPUs (Intel Xeon).", "HSE06 band edges of CuAlS₂, at listed points and over the zone, in our DFT code (8 atoms): 19 s on 16 vCPUs (AMD EPYC)."]}